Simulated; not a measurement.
{"material": "P-62m CaAgAs(10-10) on I4₁/amd GdVO₄(100)", "family": "junctions of semiconductors and insulators", "design": {"substrate": "GdVO4", "film": "CaAgAs", "fit": 1}, "method": "One abrupt interface between two stoichiometric slabs in vacuum, at 0 K, with the film strained to the substrate. Indices are on the axes of each space group's standard setting. Each crystal was relaxed beforehand in r²SCAN+rVV10 in VASP. The learned potential PET-MAD ranked its faces and endings, and with D3 chose the arrangement, and but for magnetic metals and some other magnets set the film's thinning and inner displacements and each slab's far face, which DFT holds as they are. r²SCAN+rVV10 in our DFT code (PAW, 480 eV, dipole correction) relaxed up to 6 Å on each side of the interface, and the same atoms of each slab alone, for up to three pairs of endings. The values are those of the pair with the highest work of separation less the cost of its two cuts, which is the potential's less what the bare slabs gain in DFT. Band edges are those of the unstrained bulk crystals in HSE06, plus any spin–orbit shift, lined up by the atoms' potentials in each slab's middle, and followed to the interface along any field there. The spin–orbit shifts of CaAgAs are HSE06's own, on that build. They're how far the whole zone's edges move, against the mean potential, when the coupling is turned on. The spin–orbit shifts of GdVO₄ are from r²SCAN in VASP.", "check_against_measurements": {"summary": "The valence offsets were compared with published measurements on 103 pairs, whatever face was measured, and the conduction offsets on 40, many of them derived from measured gaps. They were 0.91 and 0.93 eV off (root mean square). Half of the valence offsets were within 0.38 eV, but 19 missed by over 1 eV, and the worst by 3.9 eV. Sorted afterwards, those with a face that is said to be made neutral by a partly filled plane, or with a warning of a field, did no better than predicting no change, and those with a gap of over 6 eV were about 1.2 eV off. The work and the dipole are unchecked. About a fifth of the library was added after this comparison: most of its magnets, ordered alloys and semimetals, every crystal of over 24 atoms, and those with Pr, Nd or a noble gas.", "properties": {"valence offset": {"bar": "missed, with a mean error in a change of 0.92 eV, against a bar of 0.35 and 1.76 for predicting no change", "least_change_taken_as_resolved": "0.95 eV"}, "conduction offset": {"bar": "missed, with a mean error in a change of 0.70 eV, against a bar of 0.35 and 1.42 for predicting no change", "least_change_taken_as_resolved": "0.95 eV"}}}, "known_limit": "Where our DFT code holds a lanthanide's 4f shell in the core, it uses pslibrary's PAW files with an added f projector. That projector was set by agreement with VASP, so a repeat in VASP isn't wholly independent. Our DFT code often warns that a k-mesh, which is shifted off Γ, lacks the crystal's symmetry. For 107 bulk crystals with that warning, the HSE06 gaps were within 0.1 eV of VASP's. Its effect on the slabs is untested.", "warnings": ["The 4f electrons of Gd are held in the core, as for a trivalent atom, by pslibrary's PAW files with an added f projector that was set by agreement with VASP.", "Nothing tests how far the two crystals would react in time, or whether this interface could be grown. Other faces, endings or oxygen contents can give very different values."], "caution": "Some of these results are doubtful; see the notes after them.", "substrate": {"formula": "GdVO4", "space_group": "I4_1/amd", "lattice_lengths_A": [7.159, 7.159, 6.317], "face": "(100)", "cells_in_the_ending": 1, "outer_planes_before_relaxing": "O₂, Gd₂V₂O₄ at 1.3 Å, O₂ at 2.6 Å", "on_the_relaxed_bare_face": "each element's outermost atom lies at a depth of 0.0 Å for O, 1.2 Å for V and 1.3 Å for Gd", "hse06_gap_eV": 4.46, "r2scan_rvv10_gap_without_spin_orbit_coupling_eV": 3.31, "spin_orbit_coupling_included": true, "bare_ionisation_energy_eV": 8.59, "bare_electron_affinity_eV": 4.13}, "film": {"formula": "CaAgAs", "space_group": "P-62m", "lattice_lengths_A": [7.18, 7.18, 4.264], "face": "(10-10)", "cells_in_the_ending": 1, "outer_planes_before_relaxing": "CaAgAs, Ag at 1.6 Å, As at 2.1 Å, Ca at 2.6 Å", "on_the_relaxed_bare_face": "each element's outermost atom lies at a depth of 0.0 Å for As, 0.1 Å for Ca and 0.3 Å for Ag", "note": "The lattice lengths are the unstrained crystal's, and the bare levels the strained film's.", "hse06_gap_eV": 0.06, "r2scan_rvv10_gap_without_spin_orbit_coupling_eV": 0.1, "spin_orbit_coupling_included": true, "bare_ionisation_energy_eV": 3.34, "bare_electron_affinity_eV": 3.28}, "fit": "3 cells of CaAgAs(10-10) on 2 of GdVO₄(100), with [1-210] along [010], in 90.4 Å² and 252 atoms; the film is strained by −0.3% and −1.2% in the plane and +0.7% along its normal", "values": {"valence_offset_eV": 4.25, "conduction_offset_eV": -0.15, "work_of_separation_J_per_m2": 0.81, "shortest_distance_across_A": 2.29, "interface_dipole_eV": -1.0, "alignment": "between types I and II, as the two conduction edges are nearly level"}, "standard_errors": {"valence_offset_eV": 0.2, "conduction_offset_eV": 0.2, "interface_dipole_eV": 0.2}, "definitions": {"valence_offset_eV": "The film's valence edge less the substrate's.", "conduction_offset_eV": "The film's conduction edge less the substrate's.", "work_of_separation_J_per_m2": "The energy to part the interface into two relaxed slabs, with the film still strained.", "shortest_distance_across_A": "The shortest distance between an atom of the substrate and one of the film.", "interface_dipole_eV": "How far joining raises the film's levels against the substrate's, from where a common vacuum level puts them.", "standard_errors": "Rough allowances for tied endings, a field in a slab, charge in r²SCAN's bands or a semimetal's gap on the k-mesh. They aren't statistical, and leave out the method's own error."}, "search": ["the learned potential PET-MAD, with D3's dispersion, relaxed 30 placings of 3 pairs of endings, and has a work of separation of 1.00 J/m² for this one", "GdVO₄ ends, before relaxing and in one cell of its face, in O₂, Gd₂V₂O₄ at 1.3 Å, O₂ at 2.6 Å", "CaAgAs ends, before relaxing and in one cell of its face, in CaAgAs, Ag at 1.6 Å, As at 2.1 Å, Ca at 2.6 Å", "the potential has no spin, and was given Y in place of Gd"], "other_endings": ["in the same DFT with CaAgAs ending in Ca, As at 0.5 Å, Ag at 1.0 Å, CaAgAs at 2.6 Å, which ranks 0.06 J/m² behind: valence offset +4.40 eV, conduction offset +0.00 eV, dipole −1.62 eV and work of separation 0.75 J/m², with a bare ionisation energy of 2.57 eV for CaAgAs and Ca–O nearest across (its joined cell's furthest atom, of O, moved 0.45 Å; less sure, for charge in r²SCAN's own bands)", "in the same DFT with CaAgAs ending in Ag, As at 0.5 Å, Ca at 1.0 Å, Ca at 2.1 Å, which ranks 0.14 J/m² behind: valence offset +4.49 eV, conduction offset +0.09 eV and work of separation 0.67 J/m², with a bare ionisation energy of 3.74 eV for CaAgAs and Ag–O nearest across (its joined cell's furthest atom, of Ca, moved 0.96 Å; less sure, for a field in a slab and charge in r²SCAN's own bands)"], "bonding": "shortest distance across 2.29 Å (Ca–O, the film's atom first); contacts within 1.17 times their covalent radii and 0.7 Å of both atoms' shortest: Ca–O 6.6 per nm² at 2.29–2.73 Å, Ag–O 1.1 per nm² at 2.38 Å, As–Gd 1.1 per nm² at 3.23 Å, Ag–Gd 1.1 per nm² at 3.78 Å", "structure": {"cell_A": [[0.0, 7.159, 0.0], [-12.633, 0.0, 0.0], [0.0, 0.0, 60.48]], "symbols": "O O Gd Gd V V O O O O O O O O Gd Gd V V O O O O O O O O Gd Gd V V O O O O O O O O Gd Gd V V O O O O O O O O Gd Gd V V O O O O O O O O Gd Gd V V O O O O O O O O Gd Gd V V O O O O O O O O Gd Gd V V O O O O O O O O Gd Gd V V O O O O O O O O Gd Gd V V O O O O O O O O Gd Gd V V O O O O O O O O Gd Gd V V O O O O O O Ag As Ca Ca As Ag Ca Ag As Ag As Ca Ca As Ag Ca Ag As Ag As Ca Ca As Ag Ca Ag As Ag As Ca Ca As Ag Ca Ag As Ag As Ca Ca As Ag Ca Ag As Ag As Ca Ca As Ag Ca Ag As Ag As Ca Ca As Ag Ca Ag As Ag As Ca Ca As Ag Ca Ag As Ag As Ca Ca As Ag Ca Ag As Ag As Ca Ca As Ag Ca Ag As Ag As Ca Ca As Ag Ca Ag As Ag As Ca Ca As Ag Ca Ag As", "substrate_atoms": 144, "positions_from_the_learned_potential_A": [[-1.16, 3.58, 7.65], [-0.42, 0.0, 7.65], [-4.79, 7.16, 8.96], [-3.11, 3.58, 8.96], [-6.31, 3.58, 8.83], [-1.58, 7.16, 8.83], [-5.17, 2.27, 8.78], [-2.72, 1.3, 8.78], [-5.17, 4.88, 8.77], [-2.71, 5.85, 8.78], [-0.5, 7.15, 10.21], [-1.07, 3.58, 10.2], [-4.26, 7.15, 11.13], [-3.63, 3.58, 11.13], [-1.57, 3.58, 12.42], [-6.32, 7.16, 12.42], [-3.15, 7.16, 12.43], [-4.74, 3.58, 12.43], [-2.06, 5.84, 12.45], [-5.83, 4.89, 12.44], [-2.06, 1.31, 12.44], [-5.83, 2.26, 12.44], [-3.65, 3.58, 13.73], [-4.25, 7.16, 13.73], [-1.09, 3.58, 14.68], [-0.49, 0.0, 14.68], [-4.74, 0.0, 16.0], [-3.16, 3.58, 16.0], [-6.32, 3.58, 16.0], [-1.58, 0.0, 16.0], [-5.22, 2.26, 16.0], [-2.67, 1.32, 16.0], [-5.22, 4.9, 16.0], [-2.67, 5.84, 16.0], [-0.49, 0.0, 17.31], [-1.09, 3.58, 17.31], [-4.25, 0.0, 18.26], [-3.65, 3.58, 18.26], [-1.58, 3.58, 19.58], [-6.32, 0.0, 19.58], [-3.16, 0.0, 19.58], [-4.74, 3.58, 19.58], [-2.07, 5.84, 19.58], [-5.83, 4.9, 19.58], [-2.07, 1.32, 19.58], [-5.83, 2.26, 19.58], [-3.65, 3.58, 20.89], [-4.25, 7.16, 20.89], [-1.09, 3.58, 21.84], [-0.49, 0.0, 21.84], [-4.73, 7.16, 23.07], [-3.15, 3.59, 23.05], [-6.31, 3.58, 23.13], [-1.58, 0.01, 23.14], [-5.23, 2.26, 23.14], [-2.66, 1.32, 23.16], [-5.23, 4.89, 23.14], [-2.67, 5.86, 23.15], [-0.43, 7.16, 24.44], [-1.09, 3.64, 24.45], [-4.22, 0.04, 25.4], [-3.66, 3.58, 25.3], [-1.62, 3.57, 26.57], [-6.28, 0.07, 26.59], [-3.16, 0.01, 26.73], [-4.76, 3.65, 26.6], [-2.01, 5.9, 26.73], [-5.92, 4.92, 26.65], [-2.06, 1.35, 26.78], [-5.82, 2.28, 26.71], [-3.6, 3.89, 27.81], [-4.3, 6.95, 27.99], [-7.47, 3.58, 7.65], [-6.73, 0.0, 7.65], [-11.1, 7.16, 8.96], [-9.42, 3.58, 8.96], [-12.63, 3.58, 8.83], [-7.89, 7.16, 8.83], [-11.49, 2.27, 8.78], [-9.03, 1.3, 8.78], [-11.49, 4.88, 8.77], [-9.03, 5.85, 8.78], [-6.82, 7.15, 10.21], [-7.39, 3.58, 10.2], [-10.58, 7.15, 11.13], [-9.94, 3.58, 11.13], [-7.89, 3.58, 12.42], [-0.0, 7.16, 12.42], [-9.47, 7.16, 12.43], [-11.06, 3.58, 12.43], [-8.38, 5.84, 12.45], [-12.15, 4.89, 12.44], [-8.38, 1.31, 12.44], [-12.14, 2.26, 12.44], [-9.96, 3.58, 13.73], [-10.57, 7.16, 13.73], [-7.41, 3.58, 14.68], [-6.8, 0.0, 14.68], [-11.05, 0.0, 16.0], [-9.48, 3.58, 16.0], [0.0, 3.58, 16.0], [-7.9, 0.0, 16.0], [-11.54, 2.26, 16.0], [-8.99, 1.32, 16.0], [-11.54, 4.9, 16.0], [-8.99, 5.84, 16.0], [-6.8, 0.0, 17.31], [-7.41, 3.58, 17.31], [-10.57, 0.0, 18.26], [-9.96, 3.58, 18.26], [-7.9, 3.58, 19.58], [0.0, 0.0, 19.58], [-9.48, 0.0, 19.58], [-11.05, 3.58, 19.58], [-8.38, 5.84, 19.58], [-12.15, 4.9, 19.58], [-8.38, 1.32, 19.58], [-12.15, 2.26, 19.58], [-9.96, 3.58, 20.89], [-10.57, 7.16, 20.89], [-7.41, 3.58, 21.84], [-6.8, 0.0, 21.84], [-11.04, 7.15, 23.08], [-9.47, 3.58, 23.08], [-12.62, 3.59, 23.13], [-7.9, 7.15, 23.14], [-11.53, 2.27, 23.18], [-9.0, 1.3, 23.18], [-11.53, 4.89, 23.12], [-8.98, 5.84, 23.12], [-6.79, 7.12, 24.47], [-7.44, 3.57, 24.45], [-10.49, 6.92, 25.43], [-9.97, 3.77, 25.42], [-7.93, 3.51, 26.6], [-12.63, 0.1, 26.56], [-9.48, 7.07, 26.79], [-11.07, 3.67, 26.73], [-8.25, 5.87, 27.19], [-12.28, 4.92, 27.01], [-8.48, 1.29, 26.61], [-12.08, 2.29, 26.54], [-9.97, 3.85, 28.01], [-10.71, 7.02, 28.0], [-1.53, 3.51, 52.83], [-1.52, 6.04, 52.59], [-12.05, 0.78, 52.24], [-12.05, 4.56, 50.98], [-1.52, 2.28, 50.54], [-1.53, 6.79, 50.0], [-12.05, 1.7, 48.47], [-1.52, 4.11, 48.45], [-12.05, 5.9, 48.4], [-1.52, 6.78, 46.91], [-1.52, 2.3, 46.39], [-12.05, 4.4, 45.89], [-12.05, 0.82, 44.8], [-1.52, 5.88, 44.3], [-1.52, 3.2, 43.78], [-12.05, 5.27, 42.21], [-1.52, 0.51, 42.21], [-12.05, 2.3, 42.21], [-1.52, 3.2, 40.65], [-1.52, 5.88, 40.13], [-12.05, 0.82, 39.62], [-12.05, 4.4, 38.54], [-1.52, 2.3, 38.04], [-1.52, 6.78, 37.52], [-12.05, 1.69, 35.95], [-1.52, 4.09, 35.95], [-12.05, 5.88, 35.95], [-1.52, 6.78, 34.38], [-1.5, 2.31, 33.97], [-12.03, 4.41, 33.33], [-12.06, 0.85, 32.32], [-1.49, 5.89, 31.71], [-1.4, 3.28, 31.36], [-11.74, 5.25, 29.43], [-1.55, 0.74, 30.02], [-12.19, 2.38, 29.78], [-5.74, 3.51, 52.83], [-5.73, 6.04, 52.59], [-3.63, 0.78, 52.24], [-3.63, 4.56, 50.98], [-5.74, 2.28, 50.54], [-5.74, 6.79, 50.0], [-3.63, 1.7, 48.47], [-5.73, 4.11, 48.45], [-3.63, 5.9, 48.4], [-5.73, 6.78, 46.91], [-5.73, 2.3, 46.39], [-3.63, 4.4, 45.89], [-3.63, 0.82, 44.8], [-5.73, 5.88, 44.3], [-5.73, 3.2, 43.78], [-3.63, 5.27, 42.21], [-5.73, 0.51, 42.21], [-3.63, 2.3, 42.21], [-5.73, 3.2, 40.65], [-5.73, 5.88, 40.13], [-3.63, 0.82, 39.62], [-3.63, 4.4, 38.54], [-5.73, 2.3, 38.04], [-5.73, 6.78, 37.52], [-3.63, 1.69, 35.95], [-5.73, 4.09, 35.95], [-3.63, 5.88, 35.95], [-5.73, 6.78, 34.38], [-5.77, 2.31, 33.93], [-3.64, 4.31, 33.25], [-3.62, 0.73, 32.51], [-5.78, 5.9, 31.71], [-5.89, 3.28, 31.27], [-3.67, 5.29, 29.62], [-5.69, 0.76, 30.0], [-3.6, 2.39, 30.29], [-9.95, 3.51, 52.83], [-9.94, 6.04, 52.59], [-7.84, 0.78, 52.24], [-7.84, 4.56, 50.98], [-9.95, 2.28, 50.54], [-9.95, 6.79, 50.0], [-7.84, 1.7, 48.47], [-9.94, 4.11, 48.45], [-7.84, 5.9, 48.4], [-9.95, 6.78, 46.91], [-9.95, 2.3, 46.39], [-7.84, 4.4, 45.89], [-7.84, 0.82, 44.8], [-9.95, 5.88, 44.3], [-9.95, 3.2, 43.78], [-7.84, 5.27, 42.21], [-9.95, 0.51, 42.21], [-7.84, 2.3, 42.21], [-9.95, 3.2, 40.65], [-9.95, 5.88, 40.13], [-7.84, 0.82, 39.62], [-7.84, 4.4, 38.54], [-9.95, 2.3, 38.04], [-9.95, 6.78, 37.52], [-7.84, 1.69, 35.95], [-9.95, 4.09, 35.95], [-7.84, 5.88, 35.95], [-9.95, 6.78, 34.38], [-9.94, 2.31, 33.89], [-7.85, 4.42, 33.36], [-7.83, 0.89, 32.28], [-9.93, 5.93, 31.72], [-9.95, 3.27, 31.27], [-7.98, 5.32, 29.63], [-9.92, 0.88, 30.0], [-7.73, 2.34, 29.58]], "relaxed_positions_A": [[-1.16, 3.58, 7.65], [-0.42, 0.0, 7.65], [-4.79, 7.16, 8.96], [-3.11, 3.58, 8.96], [-6.31, 3.58, 8.83], [-1.58, 7.16, 8.83], [-5.17, 2.27, 8.78], [-2.72, 1.3, 8.78], [-5.17, 4.88, 8.77], [-2.71, 5.85, 8.78], [-0.5, 7.15, 10.21], [-1.07, 3.58, 10.2], [-4.26, 7.15, 11.13], [-3.63, 3.58, 11.13], [-1.57, 3.58, 12.42], [-6.32, 7.16, 12.42], [-3.15, 7.16, 12.43], [-4.74, 3.58, 12.43], [-2.06, 5.84, 12.45], [-5.83, 4.89, 12.44], [-2.06, 1.31, 12.44], [-5.83, 2.26, 12.44], [-3.65, 3.58, 13.73], [-4.25, 7.16, 13.73], [-1.09, 3.58, 14.68], [-0.49, 0.0, 14.68], [-4.74, 0.0, 16.0], [-3.16, 3.58, 16.0], [-6.32, 3.58, 16.0], [-1.58, 0.0, 16.0], [-5.22, 2.26, 16.0], [-2.67, 1.32, 16.0], [-5.22, 4.9, 16.0], [-2.67, 5.84, 16.0], [-0.49, 0.0, 17.31], [-1.09, 3.58, 17.31], [-4.25, 0.0, 18.26], [-3.65, 3.58, 18.26], [-1.58, 3.58, 19.58], [-6.32, 0.0, 19.58], [-3.16, 0.0, 19.58], [-4.74, 3.58, 19.58], [-2.07, 5.84, 19.58], [-5.83, 4.9, 19.58], [-2.07, 1.32, 19.58], [-5.83, 2.26, 19.58], [-3.65, 3.58, 20.89], [-4.25, 7.16, 20.89], [-1.09, 3.58, 21.84], [-0.49, 0.0, 21.84], [-4.73, 7.15, 23.14], [-3.16, 3.59, 23.11], [-6.32, 3.57, 23.15], [-1.57, 0.0, 23.15], [-5.23, 2.26, 23.13], [-2.66, 1.32, 23.16], [-5.23, 4.89, 23.16], [-2.67, 5.86, 23.16], [-0.45, 7.16, 24.46], [-1.09, 3.64, 24.47], [-4.25, 0.04, 25.43], [-3.64, 3.55, 25.33], [-1.62, 3.57, 26.65], [-6.31, 0.07, 26.67], [-3.18, -0.01, 26.77], [-4.77, 3.67, 26.62], [-2.03, 5.89, 26.76], [-5.95, 4.92, 26.63], [-2.09, 1.34, 26.85], [-5.82, 2.29, 26.78], [-3.65, 3.91, 27.85], [-4.32, 6.93, 28.04], [-7.47, 3.58, 7.65], [-6.73, 0.0, 7.65], [-11.1, 7.16, 8.96], [-9.42, 3.58, 8.96], [-12.63, 3.58, 8.83], [-7.89, 7.16, 8.83], [-11.49, 2.27, 8.78], [-9.03, 1.3, 8.78], [-11.49, 4.88, 8.77], [-9.03, 5.85, 8.78], [-6.82, 7.15, 10.21], [-7.39, 3.58, 10.2], [-10.58, 7.15, 11.13], [-9.94, 3.58, 11.13], [-7.89, 3.58, 12.42], [-0.0, 7.16, 12.42], [-9.47, 7.16, 12.43], [-11.06, 3.58, 12.43], [-8.38, 5.84, 12.45], [-12.15, 4.89, 12.44], [-8.38, 1.31, 12.44], [-12.14, 2.26, 12.44], [-9.96, 3.58, 13.73], [-10.57, 7.16, 13.73], [-7.41, 3.58, 14.68], [-6.8, 0.0, 14.68], [-11.05, 0.0, 16.0], [-9.48, 3.58, 16.0], [0.0, 3.58, 16.0], [-7.9, 0.0, 16.0], [-11.54, 2.26, 16.0], [-8.99, 1.32, 16.0], [-11.54, 4.9, 16.0], [-8.99, 5.84, 16.0], [-6.8, 0.0, 17.31], [-7.41, 3.58, 17.31], [-10.57, 0.0, 18.26], [-9.96, 3.58, 18.26], [-7.9, 3.58, 19.58], [0.0, 0.0, 19.58], [-9.48, 0.0, 19.58], [-11.05, 3.58, 19.58], [-8.38, 5.84, 19.58], [-12.15, 4.9, 19.58], [-8.38, 1.32, 19.58], [-12.15, 2.26, 19.58], [-9.96, 3.58, 20.89], [-10.57, 7.16, 20.89], [-7.41, 3.58, 21.84], [-6.8, 0.0, 21.84], [-11.03, 7.15, 23.16], [-9.48, 3.58, 23.15], [-12.63, 3.59, 23.15], [-7.89, 7.15, 23.15], [-11.54, 2.27, 23.19], [-9.0, 1.3, 23.19], [-11.54, 4.89, 23.12], [-8.98, 5.84, 23.13], [-6.8, 7.13, 24.48], [-7.43, 3.54, 24.46], [-10.53, 6.92, 25.48], [-9.96, 3.79, 25.44], [-7.94, 3.52, 26.69], [-12.65, 0.09, 26.64], [-9.5, 7.05, 26.86], [-11.07, 3.68, 26.75], [-8.26, 5.86, 27.3], [-12.28, 4.93, 27.06], [-8.47, 1.26, 26.67], [-12.11, 2.31, 26.55], [-9.98, 3.78, 28.03], [-10.72, 7.04, 28.08], [-1.52, 3.53, 52.94], [-1.51, 6.05, 52.69], [-12.04, 0.79, 52.34], [-12.05, 4.58, 51.08], [-1.52, 2.3, 50.64], [-1.52, 6.81, 50.1], [-12.04, 1.71, 48.57], [-1.51, 4.12, 48.55], [-12.04, 5.92, 48.5], [-1.52, 6.79, 47.01], [-1.52, 2.32, 46.49], [-12.04, 4.42, 45.99], [-12.04, 0.84, 44.9], [-1.52, 5.9, 44.4], [-1.52, 3.21, 43.88], [-12.04, 5.28, 42.31], [-1.52, 0.53, 42.31], [-12.04, 2.32, 42.31], [-1.52, 3.21, 40.75], [-1.52, 5.9, 40.23], [-12.04, 0.84, 39.72], [-12.04, 4.42, 38.64], [-1.52, 2.32, 38.14], [-1.52, 6.79, 37.62], [-12.04, 1.7, 36.05], [-1.52, 4.11, 36.05], [-12.04, 5.9, 36.05], [-1.52, 6.79, 34.48], [-1.5, 2.33, 34.05], [-12.04, 4.43, 33.44], [-12.06, 0.85, 32.39], [-1.49, 5.87, 31.79], [-1.43, 3.26, 31.47], [-11.75, 5.25, 29.5], [-1.51, 0.68, 30.06], [-12.22, 2.4, 29.84], [-5.73, 3.53, 52.94], [-5.72, 6.05, 52.69], [-3.62, 0.79, 52.34], [-3.62, 4.58, 51.08], [-5.73, 2.3, 50.64], [-5.73, 6.81, 50.1], [-3.62, 1.71, 48.57], [-5.73, 4.12, 48.55], [-3.62, 5.92, 48.5], [-5.73, 6.79, 47.01], [-5.73, 2.32, 46.49], [-3.62, 4.42, 45.99], [-3.62, 0.84, 44.9], [-5.73, 5.9, 44.4], [-5.73, 3.21, 43.88], [-3.62, 5.28, 42.31], [-5.73, 0.53, 42.31], [-3.62, 2.32, 42.31], [-5.73, 3.21, 40.75], [-5.73, 5.9, 40.23], [-3.62, 0.84, 39.72], [-3.62, 4.42, 38.64], [-5.73, 2.32, 38.14], [-5.73, 6.79, 37.62], [-3.62, 1.7, 36.05], [-5.73, 4.11, 36.05], [-3.62, 5.9, 36.05], [-5.73, 6.79, 34.48], [-5.75, 2.33, 34.01], [-3.62, 4.35, 33.39], [-3.61, 0.77, 32.54], [-5.76, 5.9, 31.79], [-5.81, 3.26, 31.4], [-3.66, 5.29, 29.69], [-5.7, 0.76, 30.04], [-3.56, 2.37, 30.24], [-9.94, 3.53, 52.94], [-9.94, 6.05, 52.69], [-7.83, 0.79, 52.34], [-7.83, 4.58, 51.08], [-9.94, 2.3, 50.64], [-9.94, 6.81, 50.1], [-7.83, 1.71, 48.57], [-9.94, 4.12, 48.55], [-7.83, 5.92, 48.5], [-9.94, 6.79, 47.01], [-9.94, 2.32, 46.49], [-7.83, 4.42, 45.99], [-7.83, 0.84, 44.9], [-9.94, 5.9, 44.4], [-9.94, 3.21, 43.88], [-7.83, 5.28, 42.31], [-9.94, 0.53, 42.31], [-7.83, 2.32, 42.31], [-9.94, 3.21, 40.75], [-9.94, 5.9, 40.23], [-7.83, 0.84, 39.72], [-7.83, 4.42, 38.64], [-9.94, 2.32, 38.14], [-9.94, 6.79, 37.62], [-7.83, 1.7, 36.05], [-9.94, 4.11, 36.05], [-7.83, 5.9, 36.05], [-9.94, 6.79, 34.48], [-9.93, 2.33, 33.98], [-7.84, 4.44, 33.46], [-7.82, 0.9, 32.36], [-9.93, 5.93, 31.79], [-9.94, 3.29, 31.39], [-7.93, 5.37, 29.72], [-9.9, 0.92, 30.06], [-7.71, 2.41, 29.71]], "largest_force_eV_per_A": 0.033}, "notes_on_the_results": {"warnings": ["In r²SCAN's narrower gaps the two crystals' bands overlap, so charge that passes between them may make the offsets too small.", "The comparison with measurements had no search of the whole zone, and took every spin–orbit shift from r²SCAN, so it doesn't test how the edges of CaAgAs are found here."]}, "run_times": ["structure search with the learned potential PET-MAD and D3 (252 atoms): 392 s on 16 vCPUs (AMD EPYC).", "r²SCAN+rVV10 potentials and edges of a bulk crystal in our DFT code (12 atoms): 6 s on 16 vCPUs (AMD EPYC).", "HSE06 band edges of a bulk crystal in our DFT code (12 atoms): 31 s on 16 vCPUs (AMD EPYC).", "r²SCAN+rVV10 potentials and edges of a bulk crystal in our DFT code (9 atoms): 6 s on 16 vCPUs (AMD EPYC).", "HSE06 band edges of a bulk crystal in our DFT code (9 atoms): 12 s on 16 vCPUs (AMD EPYC).", "r²SCAN+rVV10 relaxation of a slab in our DFT code, 5 runs (144 to 252 atoms): 753 to 19,800 s each on 16 vCPUs (Intel Xeon).", "r²SCAN+rVV10 single point of a slab in our DFT code, 3 runs (252 atoms): 3,037 to 3,409 s each on 60 vCPUs (Intel Xeon).", "r²SCAN+rVV10 single point of a slab in our DFT code (144 atoms): 655 s on 16 vCPUs (Intel Xeon).", "r²SCAN+rVV10 relaxation of a slab in our DFT code, 3 runs (108 atoms): 146 to 323 s each on 16 vCPUs (Intel Xeon).", "r²SCAN+rVV10 single point of a slab in our DFT code, 3 runs (108 atoms): 137 to 249 s each on 16 vCPUs (Intel Xeon).", "HSE06 band edges of GdVO₄, at listed points and over the zone, in our DFT code (12 atoms): 28 s on 16 vCPUs (Intel Xeon).", "HSE06 band edges of CaAgAs, at listed points and over the zone, in our DFT code (9 atoms): 65 s on 16 vCPUs (Intel Xeon).", "HSE06 band edges of CaAgAs over the zone, without and with spin–orbit coupling, each started from r²SCAN, in our DFT code (9 atoms): 1,268 s on 16 vCPUs (Intel Xeon)."]}